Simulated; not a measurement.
{"material": "Pm-3m TbHg(110) on P2₁/c As₂Se₃(010)", "family": "metals on semiconductors and insulators", "design": {"substrate": "As2Se3", "film": "TbHg", "fit": 1}, "method": "One abrupt interface between two stoichiometric slabs in vacuum, at 0 K, with the film strained to the substrate. Indices are on the axes of each space group's standard setting. Each crystal was relaxed beforehand in r²SCAN+rVV10 in VASP. The learned potential PET-MAD ranked its faces and endings, and with D3 chose the arrangement, and but for magnetic metals and some other magnets set the film's thinning and inner displacements and each slab's far face, which DFT holds as they are. r²SCAN+rVV10 in our DFT code (PAW, 480 eV, dipole correction) relaxed up to 6 Å on each side of the interface, and the same atoms of each slab alone, for up to three pairs of endings. The values are those of the pair with the highest work of separation less the cost of its two cuts, which is the potential's less what the bare slabs gain in DFT. Band edges are those of the unstrained bulk crystals in HSE06, plus any spin–orbit shift from r²SCAN in VASP, lined up by the atoms' potentials in each slab's middle, and followed to the interface along any field there.", "check_against_measurements": {"summary": "The barriers were compared with published measurements on 249 pairs, whatever face was measured and with a pair's two barriers related by its measured gap, and were 0.45 eV off for electrons and 0.53 for holes (root mean square), with the largest misses on wide gaps. Their differences between two substrates under one metal beat predicting none, though for electrons only narrowly without the gaps of over 5 eV, but those between two metals on one substrate didn't: they were 0.44 eV off against 0.38, though 70% of those measured at 0.2 eV or more had the right sign. The works were compared with those of 62 pairs, mostly from liquid drops on ceramics or glass and then raised by 28% (the median by which the solid metals' calculated surface energies exceed their liquids' measured surface tensions), and were 0.76 J/m² too high on average, most of all on nitrides, SiC and diamond, and their differences were worse than predicting none (1.04 against 0.54 J/m²). The dipole is unchecked. Where two metals' barriers were calculated to differ by 0.65 eV or more, the measured difference was typically a third of that, so a ranking of metals is the calculation's, and may not hold in real contacts. The 25 electron barriers that were calculated at 0.6 eV or less, with 1.5 eV or more for holes, were 0.5 eV too low on average. About a fifth of the library was added after this comparison: most of its magnets, ordered alloys and semimetals, every crystal of over 24 atoms, and those with Pr, Nd or a noble gas. Eleven electron barriers with those metals, seven of them Cr's, were then 0.77 eV off, or 0.43 without Cr on BN, which was 2.2 eV too low. Three more were stopped unfinished.", "properties": {"electron barrier": {"bar": "missed, with an error in a change of substrate of 0.63 eV, against a bar of 0.40 and 1.31 for predicting no change", "least_change_taken_as_resolved": "0.65 eV"}, "hole barrier": {"bar": "missed, with an error in a change of substrate of 0.80 eV, against a bar of 0.40 and 1.71 for predicting no change", "least_change_taken_as_resolved": "0.8 eV"}}, "failed": {"a barrier's change between two metals on one substrate": "an error of 0.44 eV, against a bar of 0.40 and 0.38 for predicting no change", "work of separation": "an error in a change of 1.04 J/m², against a bar of 0.45 and 0.54 for predicting no change"}}, "known_limit": "Against measurements of liquid metals on crystals with a gap, this method's works of separation did worse than predicting no change. They are those of ideal, clean faces, and can be many times the measured ones, above all on diamond, SiC and nitrides. Where our DFT code holds a lanthanide's 4f shell in the core, it uses pslibrary's PAW files with an added f projector. That projector was set by agreement with VASP, so a repeat in VASP isn't wholly independent.", "warnings": ["The 4f electrons of Tb are held in the core, as for a trivalent atom, by pslibrary's PAW files with an added f projector that was set by agreement with VASP.", "Nothing tests how far the two crystals would react in time, or whether this interface could be grown. Other faces, endings or oxygen contents can give very different values."], "caution": "Some of these results are doubtful; see the notes after them.", "substrate": {"formula": "As2Se3", "space_group": "P2_1/c", "lattice_lengths_A": [4.306, 9.982, 12.828], "face": "(010)", "cells_in_the_ending": 1, "outer_planes_before_relaxing": "Se₂, As₂Se at 1.0 Å, As₂Se at 2.2 Å, Se₂ at 3.0 Å", "on_the_relaxed_bare_face": "each element's outermost atom lies at a depth of 0.0 Å for Se and 0.8 Å for As", "hse06_gap_eV": 1.96, "r2scan_rvv10_gap_without_spin_orbit_coupling_eV": 1.47, "spin_orbit_coupling_included": true, "bare_ionisation_energy_eV": 5.66, "bare_electron_affinity_eV": 3.69}, "film": {"formula": "TbHg", "space_group": "Pm-3m", "lattice_lengths_A": [3.695, 3.695, 3.695], "face": "(110)", "cells_in_the_ending": 1, "outer_planes_before_relaxing": "TbHg, TbHg at 2.6 Å", "on_the_relaxed_bare_face": "each element's outermost atom lies at a depth of 0.0 Å for Tb and 0.1 Å for Hg", "note": "The lattice lengths are the unstrained crystal's, and the bare levels the strained film's.", "bare_work_function_eV": 3.72}, "fit": "8 cells of TbHg(110) on 3 of As₂Se₃(010), with [1-1-1] along [201], in 156.6 Å² and 230 atoms; the film is strained by +1.2% and +0.2% in the plane and −0.3% along its normal", "values": {"electron_barrier_eV": 0.93, "hole_barrier_eV": 1.03, "work_of_separation_J_per_m2": 1.67, "shortest_distance_across_A": 2.74, "interface_dipole_eV": -0.9}, "standard_errors": {}, "definitions": {"electron_barrier_eV": "The substrate's conduction edge less the Fermi level.", "hole_barrier_eV": "The Fermi level less the substrate's valence edge.", "work_of_separation_J_per_m2": "The energy to part the interface into two relaxed slabs, with the film still strained.", "shortest_distance_across_A": "The shortest distance between an atom of the substrate and one of the film.", "interface_dipole_eV": "How far joining raises the film's levels against the substrate's, from where a common vacuum level puts them."}, "search": ["the learned potential PET-MAD, with D3's dispersion, relaxed 32 placings, and has a work of separation of 1.65 J/m² for this one", "As₂Se₃ ends, before relaxing and in one cell of its face, in Se₂, As₂Se at 1.0 Å, As₂Se at 2.2 Å, Se₂ at 3.0 Å", "TbHg ends, before relaxing and in one cell of its face, in TbHg, TbHg at 2.6 Å", "the potential has no spin, and was given Y in place of Tb"], "other_endings": [], "bonding": "shortest distance across 2.74 Å (Tb–Se, the film's atom first); contacts within 1.17 times their covalent radii and 0.7 Å of both atoms' shortest: Tb–Se 10.9 per nm² at 2.74–2.96 Å, Hg–As 1.9 per nm² at 2.77–2.91 Å, Tb–As 4.5 per nm² at 2.80–3.46 Å, Hg–Se 3.8 per nm² at 2.84–2.92 Å", "structure": {"cell_A": [[-4.416, 12.122, 0.0], [-12.919, 0.0, 0.0], [0.0, 0.0, 50.4]], "symbols": "Se Se As As Se Se As As Se Se Se Se As As Se Se As As Se Se Se Se As As Se Se As As Se Se Se Se As As Se Se As As Se Se Se Se As As Se Se As As Se Se Se Se As As Se Se As As Se Se Se Se As As Se Se As As Se Se Se Se As As Se Se As As Se Se Se Se As As Se Se As As Se Se Se Se As As Se Se As As Se Se Se Se As As Se Se As As Se Se Se Se As As Se Se As As Se Se Se Se As As Se Se As As Se Se Se Se As As Se Se As As Se Se Se Se As As Se Se As As Se Se Tb Hg Tb Hg Tb Hg Tb Hg Tb Hg Tb Hg Tb Hg Tb Hg Tb Hg Tb Hg Tb Hg Tb Hg Tb Hg Tb Hg Tb Hg Tb Hg Tb Hg Tb Hg Tb Hg Tb Hg Tb Hg Tb Hg Tb Hg Tb Hg Tb Hg Tb Hg Tb Hg Tb Hg Tb Hg Tb Hg Tb Hg Tb Hg Tb Hg Tb Hg Tb Hg Tb Hg Tb Hg Tb Hg Tb Hg Tb Hg", "substrate_atoms": 150, "positions_from_the_learned_potential_A": [[-6.3, 10.37, 7.34], [-6.23, 4.96, 7.49], [-4.76, 12.05, 8.18], [-4.67, 3.3, 8.33], [-8.28, 7.64, 8.38], [-6.08, 1.57, 9.32], [-6.87, 9.35, 9.42], [-6.87, 6.02, 9.54], [-8.44, 11.0, 10.24], [-8.4, 4.33, 10.42], [-4.49, 7.92, 12.32], [-4.44, 1.18, 12.6], [-6.0, 6.2, 13.17], [-6.0, 2.86, 13.39], [-6.81, 10.65, 13.43], [-4.6, 4.59, 14.39], [-8.21, 8.92, 14.44], [-8.1, 0.13, 14.66], [-6.64, 7.25, 15.22], [-6.59, 1.86, 15.5], [-6.44, 10.26, 17.31], [-6.39, 4.88, 17.6], [-4.93, 11.99, 18.16], [-4.82, 3.2, 18.38], [-8.43, 7.53, 18.42], [-6.22, 1.47, 19.38], [-7.02, 9.26, 19.43], [-7.03, 5.93, 19.65], [-8.59, 10.94, 20.21], [-8.54, 4.2, 20.5], [-4.49, 7.92, 22.3], [-4.44, 1.18, 22.59], [-6.0, 6.2, 23.15], [-6.0, 2.86, 23.37], [-6.81, 10.65, 23.41], [-4.6, 4.59, 24.37], [-8.21, 8.92, 24.42], [-8.1, 0.13, 24.64], [-6.64, 7.25, 25.2], [-6.59, 1.86, 25.49], [-7.26, 10.35, 27.32], [-7.21, 5.03, 27.66], [-5.56, 11.55, 28.24], [-5.3, 3.69, 27.62], [-9.13, 7.68, 28.4], [-6.07, 2.04, 29.21], [-8.39, 7.88, 30.73], [-6.52, 6.32, 30.65], [-8.84, 11.47, 30.41], [-8.91, 3.39, 30.66], [-14.91, 10.37, 7.34], [-1.93, 4.96, 7.49], [-13.37, 12.05, 8.18], [-13.29, 3.3, 8.33], [-3.98, 7.64, 8.38], [-1.77, 1.57, 9.32], [-15.48, 9.35, 9.42], [-2.56, 6.02, 9.54], [-4.14, 11.0, 10.24], [-4.09, 4.33, 10.42], [-13.1, 7.92, 12.32], [-13.05, 1.18, 12.6], [-14.61, 6.2, 13.17], [-1.7, 2.86, 13.39], [-15.42, 10.65, 13.43], [-13.21, 4.59, 14.39], [-3.91, 8.92, 14.44], [-3.79, 0.13, 14.66], [-15.26, 7.25, 15.22], [-2.28, 1.86, 15.5], [-15.05, 10.26, 17.31], [-2.08, 4.88, 17.6], [-13.54, 11.99, 18.16], [-13.43, 3.2, 18.38], [-4.12, 7.53, 18.42], [-1.91, 1.47, 19.38], [-15.64, 9.26, 19.43], [-2.72, 5.93, 19.65], [-4.29, 10.94, 20.21], [-4.23, 4.2, 20.5], [-13.1, 7.92, 22.3], [-13.05, 1.18, 22.59], [-14.61, 6.2, 23.15], [-1.7, 2.86, 23.37], [-15.42, 10.65, 23.41], [-13.21, 4.59, 24.37], [-3.91, 8.92, 24.42], [-3.79, 0.13, 24.64], [-15.26, 7.25, 25.2], [-2.28, 1.86, 25.49], [-14.99, 10.55, 27.76], [-14.49, 4.73, 27.56], [-9.64, 0.25, 28.89], [-13.28, 2.93, 28.54], [-3.59, 7.49, 28.4], [-2.21, 1.47, 29.24], [-15.73, 9.26, 29.79], [-15.1, 5.98, 29.53], [-5.13, 10.08, 30.39], [-3.97, 4.61, 30.52], [-10.61, 10.37, 7.34], [-10.54, 4.96, 7.49], [-9.07, 12.05, 8.18], [-8.98, 3.3, 8.33], [-12.59, 7.64, 8.38], [-10.39, 1.57, 9.32], [-11.17, 9.35, 9.42], [-11.17, 6.02, 9.54], [-12.75, 11.0, 10.24], [-12.7, 4.33, 10.42], [-8.8, 7.92, 12.32], [-8.74, 1.18, 12.6], [-10.3, 6.2, 13.17], [-10.31, 2.86, 13.39], [-11.11, 10.65, 13.43], [-8.91, 4.59, 14.39], [-12.52, 8.92, 14.44], [-12.4, 0.13, 14.66], [-10.95, 7.25, 15.22], [-10.89, 1.86, 15.5], [-10.75, 10.26, 17.31], [-10.69, 4.88, 17.6], [-9.24, 11.99, 18.16], [-9.12, 3.2, 18.38], [-12.74, 7.53, 18.42], [-10.53, 1.47, 19.38], [-11.33, 9.26, 19.43], [-11.34, 5.93, 19.65], [-12.9, 10.94, 20.21], [-12.85, 4.2, 20.5], [-8.8, 7.92, 22.3], [-8.74, 1.18, 22.59], [-10.3, 6.2, 23.15], [-10.31, 2.86, 23.37], [-11.11, 10.65, 23.41], [-8.91, 4.59, 24.37], [-12.52, 8.92, 24.42], [-12.4, 0.13, 24.64], [-10.95, 7.25, 25.2], [-10.89, 1.86, 25.49], [-11.02, 10.81, 27.32], [-10.84, 4.66, 27.59], [-4.8, 0.14, 28.02], [-8.88, 3.38, 28.12], [-12.58, 7.75, 29.08], [-11.48, 0.76, 30.39], [-10.86, 9.51, 29.36], [-10.7, 6.13, 29.52], [-12.63, 11.0, 30.58], [-12.88, 4.04, 30.76], [-2.1, 5.45, 43.02], [-5.33, 5.46, 43.06], [-4.26, 6.97, 40.45], [-3.16, 3.94, 40.47], [-2.1, 5.46, 37.85], [-5.33, 5.46, 37.85], [-4.25, 6.93, 35.34], [-3.1, 3.91, 35.16], [-2.02, 5.27, 32.47], [-5.35, 5.38, 33.01], [-6.43, 8.48, 43.02], [-9.66, 8.49, 43.06], [-8.6, 10.0, 40.45], [-7.49, 6.97, 40.47], [-6.43, 8.49, 37.85], [-9.66, 8.49, 37.85], [-8.58, 9.91, 35.24], [-7.53, 6.97, 35.21], [-6.26, 8.5, 32.44], [-10.11, 8.49, 32.79], [-4.3, 11.51, 43.02], [-7.53, 11.52, 43.06], [-2.05, 0.91, 40.45], [-5.36, 10.0, 40.47], [-4.3, 11.52, 37.85], [-7.53, 11.52, 37.85], [-2.12, 0.91, 35.3], [-5.3, 9.98, 35.23], [-17.11, 11.53, 32.56], [-7.38, 11.44, 32.93], [-4.22, 2.42, 43.02], [-7.45, 2.43, 43.06], [-6.39, 3.94, 40.45], [-5.28, 0.91, 40.47], [-4.22, 2.42, 37.85], [-7.45, 2.42, 37.85], [-6.34, 3.85, 35.32], [-5.24, 0.82, 35.25], [-4.08, 2.0, 31.42], [-7.09, 2.39, 32.8], [-8.56, 5.45, 43.02], [-11.78, 5.46, 43.06], [-10.72, 6.97, 40.45], [-9.61, 3.94, 40.47], [-8.56, 5.46, 37.85], [-11.79, 5.46, 37.85], [-10.77, 7.03, 35.34], [-9.6, 4.0, 35.1], [-8.54, 5.48, 32.46], [-11.81, 5.84, 32.88], [-12.89, 8.48, 43.02], [-3.2, 8.49, 43.06], [-15.06, 10.0, 40.45], [-13.95, 6.97, 40.47], [-12.89, 8.49, 37.85], [-3.2, 8.49, 37.85], [-15.03, 9.96, 35.27], [-13.95, 6.98, 35.11], [-13.26, 8.56, 31.86], [-3.17, 8.3, 32.87], [-10.76, 11.51, 43.02], [-13.99, 11.52, 43.06], [-8.51, 0.91, 40.45], [-11.82, 10.0, 40.47], [-10.76, 11.52, 37.85], [-13.99, 11.52, 37.85], [-8.58, 1.04, 35.26], [-11.9, 10.09, 35.25], [-10.74, 11.51, 32.6], [-14.03, 11.59, 32.99], [-10.68, 2.42, 43.02], [-0.99, 2.43, 43.06], [-12.85, 3.94, 40.45], [-11.74, 0.91, 40.47], [-10.68, 2.42, 37.85], [-0.99, 2.42, 37.85], [-12.82, 3.97, 35.29], [-11.81, 0.98, 35.24], [-10.94, 2.66, 32.36], [-1.22, 2.25, 32.88]], "relaxed_positions_A": [[-6.3, 10.37, 7.34], [-6.23, 4.96, 7.49], [-4.76, 12.05, 8.18], [-4.67, 3.3, 8.33], [-8.28, 7.64, 8.38], [-6.08, 1.57, 9.32], [-6.87, 9.35, 9.42], [-6.87, 6.02, 9.54], [-8.44, 11.0, 10.24], [-8.4, 4.33, 10.42], [-4.49, 7.92, 12.32], [-4.44, 1.18, 12.6], [-6.0, 6.2, 13.17], [-6.0, 2.86, 13.39], [-6.81, 10.65, 13.43], [-4.6, 4.59, 14.39], [-8.21, 8.92, 14.44], [-8.1, 0.13, 14.66], [-6.64, 7.25, 15.22], [-6.59, 1.86, 15.5], [-6.44, 10.26, 17.31], [-6.39, 4.88, 17.6], [-4.93, 11.99, 18.16], [-4.82, 3.2, 18.38], [-8.43, 7.53, 18.42], [-6.22, 1.47, 19.38], [-7.02, 9.26, 19.43], [-7.03, 5.93, 19.65], [-8.59, 10.94, 20.21], [-8.54, 4.2, 20.5], [-4.49, 7.92, 22.3], [-4.44, 1.18, 22.59], [-6.0, 6.2, 23.15], [-6.0, 2.86, 23.37], [-6.81, 10.65, 23.41], [-4.6, 4.59, 24.37], [-8.21, 8.92, 24.42], [-8.1, 0.13, 24.64], [-6.64, 7.25, 25.2], [-6.59, 1.86, 25.49], [-7.17, 10.4, 27.28], [-7.16, 5.01, 27.72], [-5.51, 11.61, 28.25], [-5.25, 3.65, 27.7], [-9.13, 7.76, 28.33], [-6.05, 1.99, 29.25], [-8.29, 8.0, 30.66], [-6.56, 6.34, 30.62], [-8.84, 11.42, 30.49], [-8.87, 3.31, 30.64], [-14.91, 10.37, 7.34], [-1.93, 4.96, 7.49], [-13.37, 12.05, 8.18], [-13.29, 3.3, 8.33], [-3.98, 7.64, 8.38], [-1.77, 1.57, 9.32], [-15.48, 9.35, 9.42], [-2.56, 6.02, 9.54], [-4.14, 11.0, 10.24], [-4.09, 4.33, 10.42], [-13.1, 7.92, 12.32], [-13.05, 1.18, 12.6], [-14.61, 6.2, 13.17], [-1.7, 2.86, 13.39], [-15.42, 10.65, 13.43], [-13.21, 4.59, 14.39], [-3.91, 8.92, 14.44], [-3.79, 0.13, 14.66], [-15.26, 7.25, 15.22], [-2.28, 1.86, 15.5], [-15.05, 10.26, 17.31], [-2.08, 4.88, 17.6], [-13.54, 11.99, 18.16], [-13.43, 3.2, 18.38], [-4.12, 7.53, 18.42], [-1.91, 1.47, 19.38], [-15.64, 9.26, 19.43], [-2.72, 5.93, 19.65], [-4.29, 10.94, 20.21], [-4.23, 4.2, 20.5], [-13.1, 7.92, 22.3], [-13.05, 1.18, 22.59], [-14.61, 6.2, 23.15], [-1.7, 2.86, 23.37], [-15.42, 10.65, 23.41], [-13.21, 4.59, 24.37], [-3.91, 8.92, 24.42], [-3.79, 0.13, 24.64], [-15.26, 7.25, 25.2], [-2.28, 1.86, 25.49], [-15.06, 10.7, 27.52], [-14.47, 4.71, 27.61], [-9.74, 0.21, 28.75], [-13.27, 2.88, 28.59], [-3.55, 7.51, 28.5], [-2.25, 1.48, 29.26], [-15.82, 9.17, 30.12], [-15.09, 5.93, 29.56], [-5.2, 10.01, 30.38], [-4.0, 4.54, 30.55], [-10.61, 10.37, 7.34], [-10.54, 4.96, 7.49], [-9.07, 12.05, 8.18], [-8.98, 3.3, 8.33], [-12.59, 7.64, 8.38], [-10.39, 1.57, 9.32], [-11.17, 9.35, 9.42], [-11.17, 6.02, 9.54], [-12.75, 11.0, 10.24], [-12.7, 4.33, 10.42], [-8.8, 7.92, 12.32], [-8.74, 1.18, 12.6], [-10.3, 6.2, 13.17], [-10.31, 2.86, 13.39], [-11.11, 10.65, 13.43], [-8.91, 4.59, 14.39], [-12.52, 8.92, 14.44], [-12.4, 0.13, 14.66], [-10.95, 7.25, 15.22], [-10.89, 1.86, 15.5], [-10.75, 10.26, 17.31], [-10.69, 4.88, 17.6], [-9.24, 11.99, 18.16], [-9.12, 3.2, 18.38], [-12.74, 7.53, 18.42], [-10.53, 1.47, 19.38], [-11.33, 9.26, 19.43], [-11.34, 5.93, 19.65], [-12.9, 10.94, 20.21], [-12.85, 4.2, 20.5], [-8.8, 7.92, 22.3], [-8.74, 1.18, 22.59], [-10.3, 6.2, 23.15], [-10.31, 2.86, 23.37], [-11.11, 10.65, 23.41], [-8.91, 4.59, 24.37], [-12.52, 8.92, 24.42], [-12.4, 0.13, 24.64], [-10.95, 7.25, 25.2], [-10.89, 1.86, 25.49], [-11.07, 10.83, 27.28], [-10.82, 4.61, 27.64], [-4.81, 0.09, 28.03], [-8.85, 3.34, 28.06], [-12.53, 7.68, 29.24], [-11.55, 0.75, 30.38], [-10.92, 9.57, 29.34], [-10.54, 6.16, 29.5], [-12.69, 10.98, 30.61], [-12.87, 3.98, 30.95], [-2.11, 5.43, 43.01], [-5.33, 5.43, 43.05], [-4.27, 6.94, 40.43], [-3.16, 3.91, 40.45], [-2.11, 5.43, 37.84], [-5.33, 5.43, 37.84], [-4.3, 6.93, 35.33], [-3.08, 3.94, 35.2], [-2.08, 5.25, 32.5], [-5.39, 5.34, 33.0], [-6.44, 8.46, 43.01], [-9.67, 8.46, 43.05], [-8.61, 9.97, 40.43], [-7.5, 6.94, 40.45], [-6.44, 8.46, 37.84], [-9.67, 8.46, 37.84], [-8.54, 9.88, 35.27], [-7.58, 6.87, 35.17], [-6.22, 8.45, 32.52], [-9.96, 8.43, 32.83], [-4.31, 11.49, 43.01], [-7.54, 11.49, 43.05], [-2.06, 0.88, 40.43], [-5.37, 9.98, 40.45], [-4.31, 11.49, 37.84], [-7.54, 11.49, 37.84], [-2.13, 0.93, 35.28], [-5.34, 10.01, 35.24], [-17.09, 11.47, 32.54], [-7.39, 11.45, 32.96], [-4.23, 2.4, 43.01], [-7.46, 2.4, 43.05], [-6.4, 3.91, 40.43], [-5.29, 0.88, 40.45], [-4.23, 2.4, 37.84], [-7.46, 2.4, 37.84], [-6.32, 3.81, 35.3], [-5.25, 0.76, 35.24], [-4.12, 1.96, 31.5], [-7.23, 2.37, 32.82], [-8.56, 5.43, 43.01], [-11.79, 5.43, 43.05], [-10.73, 6.94, 40.43], [-9.62, 3.91, 40.45], [-8.56, 5.43, 37.84], [-11.79, 5.43, 37.84], [-10.8, 7.04, 35.32], [-9.56, 4.02, 35.06], [-8.63, 5.51, 32.31], [-11.78, 5.73, 32.94], [-12.9, 8.46, 43.01], [-3.21, 8.46, 43.05], [-15.06, 9.97, 40.43], [-13.96, 6.94, 40.45], [-12.9, 8.46, 37.84], [-3.21, 8.46, 37.84], [-15.05, 9.91, 35.29], [-13.98, 6.93, 35.07], [-13.13, 8.54, 32.02], [-3.14, 8.26, 32.87], [-10.77, 11.49, 43.01], [-14.0, 11.49, 43.05], [-8.52, 0.88, 40.43], [-11.83, 9.98, 40.45], [-10.77, 11.49, 37.84], [-14.0, 11.49, 37.84], [-8.61, 1.01, 35.32], [-11.93, 10.1, 35.24], [-10.78, 11.47, 32.6], [-14.03, 11.54, 33.05], [-10.69, 2.4, 43.01], [-1.0, 2.4, 43.05], [-12.86, 3.91, 40.43], [-11.75, 0.88, 40.45], [-10.69, 2.4, 37.84], [-1.0, 2.4, 37.84], [-12.79, 3.93, 35.32], [-11.81, 0.93, 35.23], [-10.82, 2.53, 32.41], [-1.18, 2.21, 32.89]], "largest_force_eV_per_A": 0.061}, "notes_on_the_results": {"warnings": ["The joined cell has rearranged, moving an atom of As in As₂Se₃ by 2.2 Å and an atom of Tb in TbHg by 1.2 Å, and another search could end elsewhere.", "The crystals have begun to react or mix, and the values include that. These atoms have lost at least half of their shortest bonds to their own crystal, and are bonded to the other: 1 As of As₂Se₃ (from Se to Hg), 1 As of As₂Se₃ (from Se to Tb), 2 Se of As₂Se₃ (from As to Tb) and 1 Se of As₂Se₃ (from As to Hg)."]}, "run_times": ["structure search with the learned potential PET-MAD and D3 (230 atoms): 727 s on 16 vCPUs (AMD EPYC).", "r²SCAN+rVV10 potentials and edges of a bulk crystal in our DFT code (20 atoms): 7 s on 16 vCPUs (AMD EPYC).", "HSE06 band edges of a bulk crystal in our DFT code (20 atoms): 35 s on 16 vCPUs (AMD EPYC).", "r²SCAN+rVV10 relaxation of a slab in our DFT code, 3 runs (80 to 230 atoms): 183 to 2,347 s each on 16 vCPUs (AMD EPYC, Intel Xeon).", "r²SCAN+rVV10 single point of a slab in our DFT code (230 atoms): 1,639 s on 60 vCPUs (Intel Xeon).", "r²SCAN+rVV10 single point of a slab in our DFT code, 2 runs (80 to 150 atoms): 286 to 728 s each on 16 vCPUs (AMD EPYC, Intel Xeon)."]}